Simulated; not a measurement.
{"title": "Electromigration barriers: the Si vacancy in YSi", "crystal": {"formula": "YSi", "structure": "CrB type", "space group": "Cmcm (63)", "r²SCAN conventional cell's edges in Å, and its angles": [4.285, 10.562, 3.841, 90.0, 90.0, 90.0]}, "method": "Plane-wave PAW DFT in our DFT code, in a periodic cell of 96 sites, at the perfect crystal's lattice at 0 K, with no spin–orbit coupling or zero-point energy. The learned potential PET-MAD proposed the starting structures, and gives none of the values. Structures and vibrations are r²SCAN's, without spin, with 0.25 eV of Gaussian smearing and k-points about 0.23 Å⁻¹ apart. Energies are single points on an interpolated mesh that is three times as fine, extrapolated from 0.15 eV of smearing to none, each with a search for lower electronic and magnetic states at 0.40 Å⁻¹. PBEsol and RPBE take those structures, scaled to their own volumes of the crystal. The smooth cutoff's middle is 360 eV in r²SCAN and 360 eV in the others. Each energy is corrected to zero pressure, by r²SCAN's stress and bulk modulus.", "lab_check": "This method missed its lab check. The main method differed from the measured values of 12 energies of vacancies' formation and migration by 12% on average; 5 elements' activation energies of self-diffusion by 3% on average; 5 elements' diffusion coefficients at high temperatures by a factor of 6.9 on average (all too low); 7 tracers' activation energies in compounds by 27% on average (5 too high); and 4 tracers' diffusion coefficients in compounds by a factor of 110 on average (all too low). Those are in Al, Co, Cu, Mo, MoSi2, Ni2Si, Ni3Al, NiAl, TiAl and W, and we found no firm value for Ru, Rh or Ir. Only the compounds' tracers were outside our limits. Compounds were taken as exactly stoichiometric, though a slight excess of one element can move their energies by more than these misses.", "our_tests": "In r²SCAN, in five or six crystals of high symmetry, cells of over twice the size moved 24 single defects' formation energies by 2% on average (0.13 eV at most), and 10 vacancies' barriers by 2% (0.08 eV). One of those cells' 9 searches for an interstitial missed its lowest form, by 0.2 eV. Denser k-points moved such energies by under 1% on average, and prefactors by up to threefold. A second search, on another potential, repeated 20 of 20 defects' barriers, and VASP's single points differed on 13 by under 1% on average (0.04 eV at most). A search can still miss a lower form or route. ", "about": "As this defect travels it carries 1 Si atom the other way. A migration barrier is the highest saddle of the lowest route found on which the defect advances without end, over the lowest form that has the same atoms, which needn't lie on that route. How much it carries depends on its number too, so the activation energy adds its formation energy, with atoms taken from or given to the bulk. That is an effective energy at 300 °C, with the chemical potentials that the bulk's single defects set at the exact composition. Rates are from classical harmonic transition-state theory, with the forms in equilibrium with each other, and are poor for barriers under about 0.15 eV. All methods use r²SCAN's vibrations of all the free atoms, in which any mode under 1.0 THz counts as that, but for a saddle's unstable one. Diffusion is that of a walk on the listed hops. A hop with no prefactor of its own takes that of r²SCAN's limiting one, and a form with no vibrations of its own takes the entropy of r²SCAN's lowest. The walk's count of parallel paths can be threefold off. The temperatures stand for a working chip, an accelerated test and the hottest step in making its wiring, at zero pressure. The current's force isn't calculated here. Lengths are in Å, volumes in Å³, charges in e and moments in μB. Bader charges are rough, and are left out where the program found their basins unstable.", "search": {"about": "The potential tried hops of near atoms of either element into an empty site, and of two in a chain where one alone fell back. The defect had to stay within about 5 Å across, with at most three further misplaced atoms or empty sites. It sought no saddle over 7 eV. r²SCAN screened the likely hops by single points, and refined the lowest routes by climbing-image elastic bands.", "on the potential": {"forms": 11, "elastic bands": 21}, "in r²SCAN": {"single points": 8, "relaxations": 2, "elastic bands": 4}}, "effective formation energy of its lowest form, eV": {"r²SCAN": 2.08, "PBEsol": 2.29, "RPBE": 1.92, "spread": "0.37 eV, or 18% of their mean size"}, "supercell": [[-8.57, -10.5623, 0.0], [8.57, -10.5623, 0.0], [-8.57, 0.0, 11.5222]], "perfect crystal, in r²SCAN": {"Si": {"mean Bader charge": -1.51, "mean Bader volume": 26.7}, "Y": {"mean Bader charge": 1.51, "mean Bader volume": 16.8}}, "forms, with energies over each method's lowest": [{"form": 1, "energy, eV": {"r²SCAN": 0.0, "PBEsol": 0.0, "RPBE": 0.0}, "in r²SCAN": {"parts": [{"part": "Si vacancy", "neighbours": {"Si": "2 at 2.54", "Y": "4 at 2.95, 1 at 3.06, 2 at 3.07"}, "neighbours in the perfect cell": {"Si": "2 at 2.50", "Y": "4 at 2.96, 1 at 3.00, 2 at 3.13"}, "neighbours' mean Bader charges": {"Si": -1.86, "Y": 1.45}}], "structure": {"elements, in order": "Si47Y48", "positions": [[-10.7125, -11.3513, 8.5784], [-6.4411, -9.7658, 6.7268], [-6.4275, -11.3629, 4.8012], [-6.4954, -9.7624, 10.5622], [-6.4523, -11.36, 8.6466], [-4.2843, -4.4939, 6.7158], [-4.2857, -6.0801, 4.7999], [-4.2844, -4.4769, 10.562], [-4.2865, -6.0787, 8.6438], [-4.2897, -15.0451, 6.7253], [-4.2858, -16.6424, 4.8021], [-4.2887, -15.0371, 10.5618], [-4.2845, -16.6355, 8.6407], [-2.1425, -9.7865, 2.9211], [-2.1427, -11.3518, 1.0229], [-2.1426, -9.768, 6.7453], [-2.1426, -11.3607, 4.858], [-2.1425, -9.7689, 10.5623], [-2.1425, -11.3524, 8.6567], [0.0052, -4.4828, 2.8772], [0.0001, -6.0731, 0.9612], [-8.571, -15.0565, 6.7161], [0.001, -6.0802, 4.8003], [-8.571, -15.0396, 10.562], [-8.569, -16.6413, 8.6439], [-6.4137, -9.7662, 2.875], [-6.4022, -11.3601, 0.9553], [-0.0009, -15.0562, 2.8859], [0.0011, -16.6411, 0.9582], [-8.5648, -4.4824, 6.7247], [0.0011, -16.6423, 4.8018], [-8.5653, -4.4743, 10.5619], [-8.5698, -6.0728, 8.6403], [2.1286, -9.7658, 2.8747], [2.1176, -11.36, 0.9553], [2.156, -9.7662, 6.7264], [2.1424, -11.3629, 4.8005], [-14.93, -9.7627, 10.5617], [-6.4026, -0.7978, 8.6461], [-4.2844, -15.0561, 2.8863], [-4.2866, -16.6408, 0.9583], [-4.2896, -4.4831, 2.8765], [-4.2843, -6.0736, 0.9607], [-2.1423, -20.3304, 2.8567], [6.4276, -11.3527, 0.9453], [-10.7126, -9.7861, 6.6801], [-10.7123, -11.361, 4.7438], [-10.7121, -6.7023, 10.5616], [-10.7128, -14.3536, 8.6418], [-6.4298, -6.7695, 6.7274], [-6.4275, -14.3618, 4.8015], [-6.4403, -6.7695, 10.562], [-6.4377, -14.3565, 8.6418], [-4.2671, -1.4907, 6.7019], [-4.2881, -9.0799, 4.8127], [-12.7926, -12.0279, 10.5615], [-4.3017, -9.0808, 8.6546], [-4.295, -12.0446, 6.7407], [-4.2882, -19.6423, 4.7888], [-4.2992, -12.0438, 10.5623], [-12.8144, -9.0793, 8.6024], [-2.1422, -6.7727, 2.8685], [-2.1428, -14.3537, 0.9599], [-2.1427, -6.768, 6.7273], [-2.1425, -14.3707, 4.8289], [-10.7128, -17.3293, 10.5623], [-2.1421, -14.3555, 8.6428], [-8.5598, -12.0448, 2.8616], [-0.0416, -9.0792, 0.9987], [-8.5877, -12.0531, 6.7025], [0.0029, -9.08, 4.8123], [-8.6325, -12.028, 10.562], [0.0167, -9.0809, 8.6544], [-6.4248, -6.7694, 2.874], [2.1527, -3.7939, 0.9603], [-0.018, -12.053, 2.8992], [0.017, -19.6432, 0.9476], [0.01, -12.0444, 6.7402], [-8.5667, -9.0798, 4.789], [-8.5557, -1.4813, 10.5621], [-8.611, -9.0793, 8.6029], [2.1401, -6.7694, 2.8744], [2.1324, -14.3566, 0.96], [-6.425, -17.3319, 6.7278], [-6.4273, -3.7993, 4.8005], [-6.4149, -17.3321, 10.562], [-6.4171, -3.7937, 8.6414], [-4.2671, -12.0532, 2.8998], [4.2684, -9.0806, 0.9477], [4.275, -12.0448, 2.8612], [-4.244, -9.0793, 0.9987], [-2.1427, -17.3301, 2.8748], [-2.142, -3.7935, 0.9588], [-2.1422, -17.3348, 6.7332], [-2.1426, -3.8087, 4.7731]]}}}, {"form": 2, "energy, eV": {"r²SCAN": 3.96, "PBEsol": 4.02, "RPBE": 3.65}, "in r²SCAN": {"parts": ["Si vacancy", "Si vacancy", {"part": "Si interstitial", "neighbours": {"Si": "2 at 2.52", "Y": "2 at 2.59, 2 at 2.63"}}], "the parts' distances from each other": [4.29, 2.91, 2.91]}}], "hops, with energies likewise": [{"hop": 1, "from form": 1, "to form": 1, "moves": ["Si goes 2.58 Å, from Si's site to Si's site"], "saddle, eV": {"r²SCAN": 0.94, "PBEsol": 0.83, "RPBE": 0.82}, "r²SCAN Vineyard prefactor from form 1, THz": 27.0}, {"hop": 2, "from form": 1, "to form": 2, "moves": ["Si goes 2.86 Å, from Si's site to off the sites"], "saddle, eV": {"r²SCAN": 4.19, "PBEsol": 4.22, "RPBE": 3.87}, "r²SCAN Vineyard prefactor from form 1, THz": 16.0}, {"hop": 3, "from form": 1, "to form": 1, "moves": ["Si goes 4.69 Å, from Si's site to Si's site"], "saddle, eV": {"r²SCAN": 4.3, "PBEsol": 4.37, "RPBE": 3.99}, "r²SCAN Vineyard prefactor from form 1, THz": 22.0}], "directions": {"along a": {"the hops in one period of r²SCAN's route, each in some orientation and sense": [2, 2], "limiting hop": {"r²SCAN": 2, "PBEsol": 2, "RPBE": 2}, "migration barrier, eV": {"r²SCAN": 4.19, "PBEsol": 4.22, "RPBE": 3.87, "spread": "0.34 eV, or 8% of their mean size"}, "activation energy, with its formation, eV": {"r²SCAN": 6.27, "PBEsol": 6.51, "RPBE": 5.8, "spread": "0.71 eV, or 12% of their mean size"}, "r²SCAN migration volume": 19.7, "rates": {"r²SCAN unstable mode, i THz": 4.2, "r²SCAN Vineyard prefactor from form 1, in the fixed cell, THz": 16.0, "prefactor with thermal expansion, as used, THz": 1000.0, "log10 of the passages over one such saddle each way, per second, over the number of defects in the lowest form": {"100 °C": {"r²SCAN": -41.6, "PBEsol": -42.0, "RPBE": -37.3, "spread": 4.7}, "300 °C": {"r²SCAN": -21.9, "PBEsol": -22.1, "RPBE": -19.1, "spread": 3.0}, "400 °C": {"r²SCAN": -16.4, "PBEsol": -16.6, "RPBE": -14.0, "spread": 2.6}}}, "log10 of the defect's own diffusion coefficient at 300 °C, in cm²/s": {"r²SCAN": -36.8, "PBEsol": -37.1, "RPBE": -34.0}, "limiting saddle, in r²SCAN": {"moving atoms": [{"element": "Si", "off the straight line": 0.03, "neighbours": {"Y": "3 at 2.56, 1 at 2.95", "Si": "2 at 2.88"}, "Bader charge": -1.44, "Bader volume": 30.4}], "structure": {"elements, in order": "Si47Y48", "positions": [[-10.7211, -11.3324, 8.553], [-6.4142, -9.8376, 6.6397], [-6.4288, -11.3948, 4.7279], [-8.0938, -8.2037, 10.562], [-6.4447, -11.3365, 8.5905], [-4.2595, -4.4876, 6.6938], [-4.2776, -6.0836, 4.791], [-4.2103, -4.3754, 10.5619], [-4.231, -6.0425, 8.5972], [-4.2818, -15.0633, 6.7303], [-4.2776, -16.6459, 4.8107], [-4.2789, -15.0564, 10.5619], [-4.2657, -16.6524, 8.6446], [-2.2131, -9.8235, 2.9977], [-2.1511, -11.3324, 1.0487], [-2.1712, -9.7775, 6.7652], [-2.1573, -11.391, 4.8937], [-2.2176, -9.7634, 10.562], [-2.173, -11.361, 8.6705], [0.0014, -4.4772, 2.8825], [0.0352, -6.1142, 0.9726], [-8.5609, -15.0698, 6.7135], [0.0079, -6.0884, 4.8027], [-8.5613, -15.0001, 10.5619], [-8.5627, -16.632, 8.6542], [-6.4262, -9.7738, 2.858], [-6.4074, -11.3503, 0.9367], [0.0091, -15.0698, 2.8881], [0.0073, -16.632, 0.9475], [-8.5686, -4.4772, 6.7191], [0.0079, -16.6507, 4.799], [-8.5531, -4.4924, 10.5619], [-8.5348, -6.1143, 8.6291], [2.1558, -9.8375, 2.962], [2.1253, -11.3364, 1.0112], [2.1438, -9.7738, 6.7437], [2.1412, -11.3947, 4.8738], [-14.9467, -9.7634, 10.5619], [-6.4074, -0.7879, 8.6649], [-4.2596, -15.0499, 2.9079], [-4.231, -16.6048, 1.0044], [-4.2819, -4.5009, 2.8714], [-4.2658, -6.09, 0.957], [-2.1712, -20.3398, 2.8364], [6.397, -11.3611, 0.9312], [-10.7831, -9.8235, 6.604], [-10.7273, -11.391, 4.708], [-10.6775, -6.7804, 10.562], [-10.6749, -14.3279, 8.631], [-6.4122, -6.7728, 6.7123], [-6.4232, -14.3784, 4.7815], [-6.2356, -6.4415, 10.5619], [-6.433, -14.3526, 8.6433], [-4.2736, -1.5072, 6.707], [-4.3019, -9.086, 4.817], [-12.7728, -11.9917, 10.5619], [-4.3584, -9.0806, 8.6291], [-4.313, -12.0716, 6.7311], [-4.3019, -19.6483, 4.7847], [-4.347, -12.0509, 10.562], [-12.8323, -9.0913, 8.5779], [-2.1297, -6.777, 2.8718], [-2.1049, -14.3279, 0.9707], [-2.1317, -6.7764, 6.7292], [-2.1362, -14.3759, 4.8327], [-10.7244, -17.3167, 10.5619], [-2.1365, -14.3758, 8.6502], [-8.5752, -12.0483, 2.8341], [-0.0732, -9.1644, 1.3421], [-8.5771, -12.0885, 6.652], [-0.0107, -9.0976, 4.8604], [-8.5882, -11.8426, 10.562], [-0.0059, -9.0846, 8.6688], [-6.4225, -6.7749, 2.8623], [2.1649, -3.7749, 0.9973], [-0.0071, -12.0885, 2.9496], [-0.0059, -19.647, 0.9329], [-0.0052, -12.0483, 6.7676], [-8.5806, -9.0976, 4.7413], [-8.5741, -1.4925, 10.5619], [-8.6431, -9.1644, 8.2596], [2.1578, -6.7728, 2.8894], [2.137, -14.3526, 0.9583], [-6.4225, -17.3372, 6.7394], [-6.4232, -3.816, 4.8202], [-6.4077, -17.3375, 10.5619], [-6.4051, -3.7749, 8.6044], [-4.2736, -12.0695, 2.8947], [4.2116, -9.0806, 0.9726], [4.257, -12.0716, 2.8705], [-4.2623, -9.0913, 1.0238], [-2.1317, -17.3388, 2.8725], [-2.1365, -3.8134, 0.9515], [-2.1297, -17.3394, 6.7299], [-2.1362, -3.8135, 4.7689]]}}}, "along b": {"the hops in one period of r²SCAN's route, each in some orientation and sense": [3, 1], "limiting hop": {"r²SCAN": 3, "PBEsol": 3, "RPBE": 3}, "migration barrier, eV": {"r²SCAN": 4.3, "PBEsol": 4.37, "RPBE": 3.99, "spread": "0.38 eV, or 9% of their mean size"}, "activation energy, with its formation, eV": {"r²SCAN": 6.38, "PBEsol": 6.66, "RPBE": 5.91, "spread": "0.75 eV, or 12% of their mean size"}, "r²SCAN migration volume": 20.4, "rates": {"r²SCAN unstable mode, i THz": 1.4, "r²SCAN Vineyard prefactor from form 1, in the fixed cell, THz": 22.0, "prefactor with thermal expansion, as used, THz": 1700.0, "log10 of the passages over one such saddle each way, per second, over the number of defects in the lowest form": {"100 °C": {"r²SCAN": -42.8, "PBEsol": -43.8, "RPBE": -38.6, "spread": 5.2}, "300 °C": {"r²SCAN": -22.6, "PBEsol": -23.2, "RPBE": -19.8, "spread": 3.4}, "400 °C": {"r²SCAN": -17.0, "PBEsol": -17.5, "RPBE": -14.6, "spread": 2.9}}}, "log10 of the defect's own diffusion coefficient at 300 °C, in cm²/s": {"r²SCAN": -36.8, "PBEsol": -37.4, "RPBE": -34.1}, "limiting saddle, in r²SCAN": {"moving atoms": [{"element": "Si", "off the straight line": 1.31, "neighbours": {"Si": "1 at 2.42", "Y": "1 at 2.51, 1 at 2.55, 1 at 2.71, 1 at 2.90"}, "Bader charge": -1.45, "Bader volume": 29.3}], "structure": {"elements, in order": "Si47Y48", "positions": [[-10.6702, -11.3622, 8.5173], [-6.442, -9.7761, 6.7382], [-6.4179, -11.3915, 4.83], [-6.5016, -9.7496, 10.551], [-6.4477, -11.3643, 8.6487], [-4.2719, -4.5097, 6.7306], [-4.2797, -6.0975, 4.8326], [-4.2652, -4.4368, 10.5423], [-4.2755, -6.0597, 8.654], [-4.2795, -15.1383, 6.7032], [-4.2778, -16.6577, 4.757], [-4.2803, -15.0219, 10.6263], [-4.1002, -19.1064, 10.4674], [-2.0906, -9.8294, 2.9832], [-2.11, -11.3203, 1.0308], [-2.1289, -9.7737, 6.7573], [-2.1309, -11.388, 4.8848], [-2.1083, -9.7543, 10.5502], [-2.1212, -11.3526, 8.6639], [0.0279, -4.474, 2.8729], [-0.0116, -6.0587, 0.9591], [-8.5309, -15.0714, 6.7187], [0.0208, -6.0753, 4.7936], [-8.5378, -15.0315, 10.5581], [-8.4775, -16.6499, 8.6401], [-6.471, -9.8107, 2.9587], [-6.3534, -11.3139, 0.9509], [-0.0002, -15.0534, 2.8884], [0.029, -16.6269, 0.9531], [-8.5832, -4.499, 6.7347], [-0.0073, -16.6404, 4.808], [-8.5755, -4.449, 10.5608], [-8.6455, -6.0834, 8.6411], [2.1135, -9.7627, 2.8456], [2.1149, -11.3379, 0.939], [2.0523, -9.8386, 6.595], [2.1232, -11.4036, 4.7294], [-14.8319, -9.6372, 10.5348], [-6.3764, -0.8019, 8.5887], [-4.2703, -15.0586, 2.8319], [-4.2742, -16.6174, 0.9192], [-4.2815, -4.4448, 2.9571], [-4.2879, -5.9722, 1.0836], [-2.1116, -20.3229, 2.826], [6.4581, -11.3291, 0.9244], [-10.6218, -9.8586, 6.569], [-10.6712, -11.4041, 4.6764], [-10.7739, -6.6111, 10.607], [-10.686, -14.3564, 8.6289], [-6.4451, -6.7707, 6.7555], [-6.3851, -14.3768, 4.7879], [-6.4585, -6.7548, 10.5504], [-6.3698, -14.3643, 8.6398], [-4.254, -1.5545, 6.6061], [-4.2817, -9.0973, 4.8778], [-12.7141, -11.8187, 10.5352], [-4.2921, -9.0739, 8.655], [-4.2837, -12.0684, 6.7582], [-4.2823, -19.6659, 4.7166], [-4.2867, -12.0291, 10.5626], [-12.8538, -9.2426, 8.061], [-2.1243, -6.7411, 2.9091], [-2.1295, -14.3413, 0.9401], [-2.1128, -6.7699, 6.7498], [-2.1612, -14.3846, 4.8216], [-10.6791, -17.3132, 10.547], [-2.1818, -14.3513, 8.6409], [-8.5273, -12.0517, 2.8293], [-0.0579, -9.0712, 0.9826], [-8.5476, -12.0892, 6.6796], [-0.011, -9.078, 4.7975], [-8.6153, -12.0376, 10.5517], [0.0593, -9.0724, 8.6346], [-6.4342, -6.7385, 2.9176], [2.1728, -3.7684, 0.93], [-0.017, -12.0689, 2.8892], [0.0646, -19.6191, 0.9312], [0.0007, -12.0741, 6.7376], [-8.5531, -9.079, 4.7779], [-8.518, -1.4612, 10.5512], [-8.6316, -9.0922, 8.5922], [2.1422, -6.7638, 2.8411], [2.1535, -14.3232, 0.9937], [-6.4127, -17.3501, 6.6378], [-6.439, -3.8076, 4.8287], [-6.3442, -17.2762, 10.6014], [-6.4138, -3.7851, 8.6427], [-4.2498, -12.0734, 2.9083], [4.2788, -9.0668, 0.927], [4.2858, -12.0192, 2.8545], [-4.2813, -9.0117, 1.4426], [-2.1261, -17.3277, 2.8468], [-2.143, -3.7545, 0.9966], [-2.1516, -17.3542, 6.6596], [-2.1094, -3.8151, 4.7975]]}}}, "along c": {"the hops in one period of r²SCAN's route, each in some orientation and sense": [1, 1], "limiting hop": {"r²SCAN": 1, "PBEsol": 1, "RPBE": 1}, "migration barrier, eV": {"r²SCAN": 0.94, "PBEsol": 0.83, "RPBE": 0.82, "spread": "0.12 eV, or 14% of their mean size"}, "activation energy, with its formation, eV": {"r²SCAN": 3.02, "PBEsol": 3.12, "RPBE": 2.75, "spread": "0.37 eV, or 13% of their mean size"}, "r²SCAN migration volume": -0.3, "rates": {"r²SCAN unstable mode, i THz": 4.7, "r²SCAN Vineyard prefactor from form 1, in the fixed cell, THz": 27.0, "prefactor with thermal expansion, as used, THz": 25.0, "log10 of the passages over one such saddle each way, per second, over the number of defects in the lowest form": {"100 °C": {"r²SCAN": 0.7, "PBEsol": 2.2, "RPBE": 2.3, "spread": 1.6}, "300 °C": {"r²SCAN": 5.1, "PBEsol": 6.1, "RPBE": 6.2, "spread": 1.1}, "400 °C": {"r²SCAN": 6.3, "PBEsol": 7.2, "RPBE": 7.2, "spread": 0.9}}}, "log10 of the defect's own diffusion coefficient at 300 °C, in cm²/s": {"r²SCAN": -10.3, "PBEsol": -9.3, "RPBE": -9.3}, "limiting saddle, in r²SCAN": {"moving atoms": [{"element": "Si", "off the straight line": 0.0, "neighbours": {"Y": "4 at 2.89", "Si": "2 at 2.91"}, "Bader charge": -1.57, "Bader volume": 33.3}], "structure": {"elements, in order": "Si47Y48", "positions": [[-10.7125, -10.5621, 9.6019], [-6.4009, -9.7591, 6.706], [-6.4303, -11.3636, 4.8026], [-6.419, -9.7721, 10.5664], [-6.419, -11.3527, 8.6374], [-4.2724, -4.4641, 6.7323], [-4.2751, -6.072, 4.8013], [-4.2875, -4.4975, 10.5727], [-4.2759, -6.0688, 8.6467], [-4.2919, -15.0363, 6.7142], [-4.2961, -16.6358, 4.7988], [-4.2759, -15.0559, 10.557], [-4.2876, -16.6272, 8.631], [-2.1425, -9.7788, 2.8491], [-2.1425, -11.3584, 0.8813], [-2.1425, -9.7671, 6.7214], [-2.1425, -11.3691, 4.8086], [-2.1425, -9.7744, 10.5606], [-2.1425, -11.3504, 8.6431], [-0.0099, -4.4903, 2.8802], [-0.0126, -6.0983, 0.9492], [-8.5826, -15.0264, 6.7323], [-0.0099, -6.0719, 4.8013], [-8.5674, -15.0598, 10.5727], [-8.5791, -16.6311, 8.6467], [-6.4247, -9.7611, 2.879], [-6.4541, -11.3656, 0.9755], [0.0111, -15.0513, 2.8827], [0.0069, -16.6508, 0.9672], [-8.5631, -4.4739, 6.7143], [0.0111, -16.6358, 4.7988], [-8.5791, -4.4936, 10.557], [-8.5675, -6.0648, 8.631], [2.1397, -9.7611, 2.879], [2.169, -11.3656, 0.9755], [2.1159, -9.7591, 6.706], [2.1453, -11.3636, 4.8026], [-15.006, -9.772, 10.5664], [-6.436, -0.7903, 8.6374], [-4.2961, -15.0512, 2.8827], [-4.2919, -16.6508, 0.9672], [-4.2751, -4.4903, 2.8802], [-4.2724, -6.0982, 0.9492], [-2.1425, -20.3179, 2.8729], [6.4275, -11.3576, 0.9601], [-10.7125, -9.766, 6.8003], [-10.7125, -11.3458, 4.8324], [-10.7125, -6.7813, 10.5307], [-10.7125, -14.3435, 8.6729], [-6.4097, -6.7545, 6.7172], [-6.4413, -14.3524, 4.8053], [-6.4279, -6.7751, 10.561], [-6.4279, -14.3495, 8.6427], [-4.2646, -1.444, 6.7441], [-4.2694, -9.0831, 4.7791], [-12.9435, -12.0884, 10.6108], [-4.2762, -9.0712, 8.6409], [-4.2788, -12.0425, 6.712], [-4.2707, -19.6398, 4.8172], [-4.2762, -12.0535, 10.5628], [-12.9436, -9.0362, 8.5929], [-2.1425, -6.7803, 2.8604], [-2.1425, -14.3769, 0.9763], [-2.1425, -6.7577, 6.7279], [-2.1425, -14.3613, 4.8014], [-10.7125, -17.3264, 10.5673], [-2.1425, -14.3606, 8.6364], [-8.5856, -12.0416, 2.9024], [-0.0204, -9.1184, 0.9374], [-8.5904, -12.0064, 6.7441], [-0.0156, -9.083, 4.7791], [-8.4816, -12.0884, 10.6108], [-0.0088, -9.0712, 8.6409], [-6.4137, -6.7723, 2.8762], [2.1247, -3.8079, 0.9642], [-0.0142, -12.0473, 2.8643], [-0.0062, -19.6445, 0.9695], [-0.0062, -12.0425, 6.712], [-8.5843, -9.0774, 4.8173], [-8.5788, -1.4912, 10.5628], [-8.4814, -9.0363, 8.5929], [2.1287, -6.7723, 2.8762], [2.1603, -14.3702, 0.9642], [-6.4453, -17.3168, 6.7173], [-6.4137, -3.7901, 4.8053], [-6.4271, -17.3375, 10.561], [-6.4271, -3.7872, 8.6427], [-4.2707, -12.0473, 2.8643], [4.2912, -9.0822, 0.9695], [4.3006, -12.0416, 2.9025], [-4.2646, -9.1184, 0.9374], [-2.1425, -17.3257, 2.8801], [-2.1425, -3.8046, 0.9535], [-2.1425, -17.31, 6.7051], [-2.1425, -3.782, 4.8211]]}}}}, "for reference, copper's vacancy, calculated alike": {"migration barrier, eV": {"r²SCAN": 0.81, "PBEsol": 0.82, "RPBE": 0.69}, "activation energy, with its formation, eV": {"r²SCAN": 1.96, "PBEsol": 2.07, "RPBE": 1.68}}, "doubts": ["Some of these results are doubtful; see the notes after them."], "notes_on_the_results": {"doubts": ["The potential's search left paths untried or unsettled that might be lower along a and along b.", "The search found other magnetic states, lower by up to 0.04 eV in r²SCAN. Their energies are used, but their structures weren't relaxed again. r²SCAN tends to overstate metals' magnetism."]}, "run_times": ["r²SCAN relaxation of the crystal, and its stresses in each functional, in our DFT code (4 atoms): 77 s on 16 vCPUs (AMD EPYC).", "r²SCAN relaxation in our DFT code, 2 runs (95 to 96 atoms): 11 to 39 s each on 16 vCPUs (AMD EPYC, Intel Xeon).", "r²SCAN single point, with a search for lower electronic states, in our DFT code (96 atoms): 1,025 s on 16 vCPUs (AMD EPYC).", "PBEsol single point, with a search for lower electronic states, in our DFT code (96 atoms): 117 s on 16 vCPUs (AMD EPYC).", "RPBE single point, with a search for lower electronic states, in our DFT code (96 atoms): 107 s on 16 vCPUs (AMD EPYC).", "r²SCAN vibrations in our DFT code, 6 runs (95 to 96 atoms): 10 to 424 s each on one H200.", "search for forms and paths on a learned potential (95 atoms): 474 s on 16 vCPUs (AMD EPYC).", "r²SCAN single points on proposed structures in our DFT code, 2 runs (95 atoms): 62 to 198 s each on 16 vCPUs (AMD EPYC).", "r²SCAN climbing-image elastic band in our DFT code, 4 runs (95 atoms): 18 to 38 s each on one H200.", "r²SCAN relaxation in our DFT code (95 atoms): 9 s on one H200.", "r²SCAN single point, with a search for lower electronic states, in our DFT code, 5 runs (95 atoms): 36 to 44 s each on one H200.", "PBEsol single point, with a search for lower electronic states, in our DFT code, 5 runs (95 atoms): 11 to 14 s each on one H200.", "RPBE single point, with a search for lower electronic states, in our DFT code, 5 runs (95 atoms): 17 to 28 s each on one H200."]}